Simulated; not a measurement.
{"reaction": "WBr5 + HCOOH → W(HCOO)Br4 + HBr", "what": "Protolysis in the gas: the HCOO of HCOOH takes the place of Br on W, and that leaves with its H.", "abbreviations": {"HCOO": "formate"}, "about": "One reaction of two uncharged molecules in the gas. The first is a precursor for atomic layer or chemical vapour deposition, a fragment of one or the product of its earlier exchanges, and the other a co-reactant, etchant, by-product or radical that it may meet. Such reactions run where doses overlap, and are only analogues of those on a surface. The reaction was listed by rule, so the same pair may react faster in another way, and its molecules may never have been made. Each is taken as a monomer, though some, such as BH3 and many of Al's, dimerise. Formulas show which atoms are joined, and no multiple bonds.", "method": {"program": "PySCF 2.15.1, in Gaussian basis sets with density fitting. Elements beyond Kr have scalar-relativistic core potentials, and lighter ones no relativity.", "search": "The learned potential OrbMol-v2 searched each molecule's shapes, conformers and spins. It sought the path from random guesses with the bonds half made, and by drawing the free molecules together, and followed each saddle down on both sides. Isomers of one complex are taken to interconvert freely.", "structures": "The lowest few forms of each molecule and the lowest path's saddles were relaxed in ωB97X-D3(BJ), in def2-TZVP with def2-SVP on C and H. So were that path's intermediates, and the reactants' complex and the deepest one where the potential binds them by over 34 kJ/mol, in one whole spin. That functional also gave the harmonic vibrations (by finite differences), the dipoles, the Mayer bond orders and the Hirshfeld charges, whose free atoms are spherical, spin-restricted Hartree–Fock ones. A structure that is marked as repeated is ωB97X-V's instead, as are its vibrations.", "energies": "Single points on those structures in def2-TZVPD, with no counterpoise correction. ωB97M-V is the main method, and each molecule has the spin that is lowest in it. Open shells are unrestricted, and so is a singlet saddle, pair's complex or molecule with a partly filled d shell, where ωB97X-D3(BJ) finds that lower. Those states were tested for stability only in that functional, from which the others start. The d⁰ molecules of Cr, Ru and Os were tested too, unless a doubt says otherwise, but are taken as open shells only where all four functionals prefer that by 8 kJ/mol or more, since exact exchange favours it. Other singlet molecules are restricted and untested. r²SCAN has no exact exchange, and usually puts barriers too low. Spin–orbit coupling is left out, but for the levels of free O, OH and halogen atoms, which are from separate first-order PBE0 runs in our DFT code.", "thermal_terms": "Ideal gases at 1 bar, of rigid rotors with unscaled harmonic vibrations, each in one conformer. The entropy of modes under about 100 cm⁻¹ is damped by Grimme's formula. All the methods share these terms.", "rates": "Transition-state theory from the free reactants over each saddle, with Eckart's tunnelling. That is in series with their meeting, as hard spheres 5 Å across, and with the products' parting, by detailed balance with such a meeting (or for a single product, with its falling apart at kT/h). They're forward rates, in the limit of high pressure, with any complex in a steady state. An error of 10 kJ/mol changes one eightfold at 300 °C. The shared entropies' error can be tenfold too, and isn't in the spread."}, "known_errors": ["Against measurements on small molecules, ωB97M-V missed three of our five marks. Its reaction enthalpies are off by 7 kJ/mol on average (8%) in 27 cases with no transition metal, which passed, and by 20 (24%) in 14 with one, which missed. Its 16 rates of abstraction are off threefold on average, which passed. Its 12 other rates are off twentyfold, and their changes between like cases by 106%, which missed. The worst are its only two of transition metals: Ti(NMe2)4 with NH3 is ten million times too slow, for no known reason, and Fe(CO)4 with H2, which changes spin, 20,000 times too fast. Its 20 activation energies are off by 7 kJ/mol (42%), which missed. In that order CCSD(T), which lacks that Ti case, is off by 6%, 16%, elevenfold, eightfold and 21%. Four more cases have no calculated rate. Nearly all the rates are of silanes and germanes, and none is of Mo, W, Ru, Rh or Ir, nor of an exchange between centres, a silylation, an addition to an oxo or a transfer of O.", "In 47 random cases with a rate, most of them small, a separate search from other random starts gave one over ten times higher in 1 (2%), by 300,000 times, and over ten times lower in 2.", "DFT refines only the potential's lowest saddle for a stage, unless that fails. "], "molecules": {"WBr5": {"spin": "doublet", "reacting_bonds": ["W–Br 2.39 Å, order 1.20"], "charges_e": ["W +0.39"], "dipole_D": 1.19, "symmetry_number": 2}, "HCOOH": {"spin": "singlet", "reacting_bonds": ["H–O 0.97 Å, order 0.95"], "dipole_D": 1.52, "symmetry_number": 1}, "W(HCOO)Br4": {"repeated": "So it was repeated in ωB97X-V, which gave any structure and vibrations here. ", "spin": "doublet", "reacting_bonds": ["W–O 2.13 Å, order 0.60; summed over that group's 2 donor atoms, 1.21"], "charges_e": ["W +0.47"], "dipole_D": 1.68, "symmetry_number": 2}, "HBr": {"spin": "singlet", "reacting_bonds": ["H–Br 1.42 Å, order 0.99"], "dipole_D": 0.95, "symmetry_number": 1}}, "reaction_enthalpy_at_298_K_kJ_mol": {"ωB97M-V": -21.3, "PW6B95-D3(BJ)": -8.3, "PBE0-D3(BJ)": -3.7, "r²SCAN-D4": -23.5, "range": "19.8 kJ/mol, 139% of their mean size", "signs": "agree"}, "of_which_zero_point_kJ_mol": -11.1, "reaction_entropy_at_298_K_J_mol_K": -32.5, "ωB97M-V_reaction_free_energy_at_1_bar_kJ_mol": {"100 °C": -9.3, "200 °C": -6.4, "300 °C": -3.7, "400 °C": -1.1}, "paths": [{"whole_spin": "doublet", "tries": 192, "path": "The lowest found. A lower one may exist.", "stages": [{"saddle_between": "the reactants' complex and the products' complex, by descents in DFT", "imaginary_mode_cm-1": "69i", "enthalpy_over_the_free_reactants_at_298_K_kJ_mol": {"ωB97M-V": 1.6, "PW6B95-D3(BJ)": 11.2, "PBE0-D3(BJ)": 13.4, "r²SCAN-D4": 6.7, "range": "11.8 kJ/mol, 143% of their mean size", "signs": "too near zero to tell"}, "of_which_zero_point_kJ_mol": -9.6, "entropy_at_298_K_J_mol_K": -161.7, "parting": ["W–Br 2.80 Å, order 0.41", "H–O 4.16 Å, order 0.00"], "forming": ["W–O 1.86 Å, order 1.07; summed over that group's 2 donor atoms, 1.11", "H–Br 1.43 Å, order 0.94"], "charge_on_the_first_reactants_atoms_e": 0.01, "spin_on_them": 1.0, "structure_Å": "W 0.00 0.00 0.00; Br -1.40 -0.86 -1.77; Br 1.89 -1.68 -1.20; Br 0.86 1.73 -1.57; Br -1.62 1.43 1.01; Br -0.53 -1.90 1.47; O 1.48 0.41 1.06; C 2.70 1.02 1.04; H 2.62 2.08 1.34; O 3.71 0.45 0.76; H 1.46 -2.83 -0.48"}], "lowest_complexes_found": [{"what": "the reactants' complex", "enthalpy_over_the_free_reactants_at_298_K_kJ_mol": {"ωB97M-V": -74.8, "PW6B95-D3(BJ)": -69.8, "PBE0-D3(BJ)": -72.6, "r²SCAN-D4": -75.5, "range": "5.7 kJ/mol, 8% of their mean size", "signs": "agree"}, "entropy_at_298_K_J_mol_K": -169.3, "parting": ["W–Br 2.54 Å, order 0.84", "H–O 1.00 Å, order 0.85"], "forming": ["W–O 2.23 Å, order 0.37", "H–Br 2.15 Å, order 0.16"], "charge_on_the_first_reactants_atoms_e": -0.16, "spin_on_them": 0.97}]}], "rates": {"°C": [100, 200, 300, 400], "log10_rate_constant_cm3_per_molecule_and_s": {"ωB97M-V": [-15.2, -15.0, -14.9, -14.8], "PW6B95-D3(BJ)": [-16.5, -16.1, -15.8, -15.5], "PBE0-D3(BJ)": [-16.8, -16.3, -16.0, -15.7], "r²SCAN-D4": [-15.9, -15.6, -15.4, -15.2], "range": [1.6, 1.3, 1.1, 0.9]}, "ωB97M-V_log10_chance_per_collision": [-5.7, -5.6, -5.5, -5.4], "ωB97M-V_limited_at_300_°C_by": "a saddle", "ωB97M-V_tunnelling_factor_at_the_highest_saddle": [1.0, 1.0, 1.0, 1.0]}, "doubts": ["An open 5d shell has strong spin–orbit coupling, which is left out, and can move these energies by tens of kJ/mol."], "run_times": ["search over shapes, conformers and spins, with the learned potential OrbMol-v2, 4 runs (2 to 9 atoms): 14 to 28 s each on 4 vCPUs (AMD EPYC, Intel Xeon).", "ωB97X-D3(BJ) relaxations and vibrations, and single points in four functionals, in PySCF, 2 runs (6 to 9 atoms): 3,549 to 6,955 s each on 16 vCPUs (AMD EPYC).", "ωB97X-D3(BJ) relaxations and vibrations, and single points in four functionals, in PySCF, 2 runs (2 to 5 atoms): 10 to 63 s each on 4 vCPUs (AMD EPYC).", "search for a reaction's path, with the learned potential OrbMol-v2, 2 runs (11 atoms): 269 to 406 s each on 16 vCPUs (AMD EPYC, Intel Xeon).", "ωB97X-D3(BJ) saddle search and vibrations, and single points in four functionals, in PySCF (11 atoms): 15,456 s on 16 vCPUs (AMD EPYC).", "ωB97X-D3(BJ) relaxation of a complex, its vibrations, and single points in four functionals, in PySCF (11 atoms): 6,349 s on 16 vCPUs (Intel Xeon).", "ωB97X-V relaxations and vibrations, and single points in four functionals, in PySCF (9 atoms): 3,994 s on 32 vCPUs (Intel Xeon)."]}